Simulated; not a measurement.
{"material": "P6₃/mmc YCuO₂(11-20) on P-3m1 HfS₂(0001)", "family": "junctions of semiconductors and insulators", "design": {"substrate": "HfS2", "film": "YCuO2", "fit": 1}, "method": "One abrupt interface between two stoichiometric slabs in vacuum, at 0 K, with the film strained to the substrate. Each crystal was relaxed beforehand in r²SCAN+rVV10 in VASP. The learned potential PET-MAD ranked its faces and endings, and with D3 chose the arrangement, and but for a ferromagnet set the film's thinning and inner displacements and each slab's far face, which DFT holds as they are. r²SCAN+rVV10 in our DFT code (PAW, 480 eV, dipole correction) relaxed up to 6 Å on each side of the interface, and the same atoms of each slab alone, for up to three pairs of endings. The values are those of the pair with the highest work of separation less what its two cuts cost in the potential. Band edges are those of the unstrained bulk crystals in HSE06, plus any spin–orbit shift from r²SCAN in VASP, lined up by the atoms' potentials in each slab's middle, and followed to the interface along any field there.", "check_against_measurements": {"summary": "The valence offsets were compared with published measurements on 103 pairs, whatever face was measured, and the conduction offsets on 40, many of them derived from measured gaps. They were 0.91 and 0.93 eV off (root mean square). Half of the valence offsets were within 0.38 eV, but 19 missed by over 1 eV, and the worst by 3.9 eV. Sorted afterwards, those with a face that is said to be made neutral by a partly filled plane, or with a warning of a field, did no better than predicting no change, and those with a gap of over 6 eV were about 1.2 eV off. The work and the dipole are unchecked. About a fifth of the library was added after this comparison: most of its magnets, ordered alloys and semimetals, every crystal of over 24 atoms, and those with Pr, Nd or a noble gas.", "properties": {"valence offset": {"bar": "missed, with a mean error in a change of 0.92 eV, against a bar of 0.35 and 1.76 for predicting no change", "least_change_taken_as_resolved": "0.95 eV"}, "conduction offset": {"bar": "missed, with a mean error in a change of 0.70 eV, against a bar of 0.35 and 1.42 for predicting no change", "least_change_taken_as_resolved": "0.95 eV"}}}, "warnings": ["Nothing tests whether the two crystals would react, or whether this interface could be grown. Other faces, endings or oxygen contents can give very different values."], "caution": "Some of these results are doubtful; see the notes after them.", "substrate": {"formula": "HfS2", "space_group": "P-3m1", "lattice_lengths_A": [3.63, 3.63, 5.885], "face": "(0001)", "cells_in_the_ending": 1, "outer_planes_before_relaxing": "S, Hf at 1.4 Å, S at 2.9 Å", "hse06_gap_eV": 1.85, "spin_orbit_coupling_included": true, "bare_ionisation_energy_eV": 6.81, "bare_electron_affinity_eV": 4.96}, "film": {"formula": "YCuO2", "space_group": "P6_3/mmc", "lattice_lengths_A": [3.519, 3.519, 11.347], "face": "(11-20)", "cells_in_the_ending": 1, "outer_planes_before_relaxing": "Y₂Cu₂O₄, Y₂Cu₂O₄ at 1.8 Å", "hse06_gap_eV": 3.93, "spin_orbit_coupling_included": true, "bare_ionisation_energy_eV": 5.23, "bare_electron_affinity_eV": 1.3}, "fit": "1 cell of YCuO₂(11-20) on 6 of HfS₂(0001), with [1-100] along [1-100], in 68.5 Å² and 160 atoms; the film is strained by +3.1% and −4.0% in the plane and +1.0% along its normal", "values": {"valence_offset_eV": 0.72, "conduction_offset_eV": 2.8, "work_of_separation_J_per_m2": 0.54, "shortest_distance_across_A": 2.55, "interface_dipole_eV": -0.86, "alignment": "staggered (type II), with the lower conduction edge in HfS₂ and the higher valence edge in YCuO₂"}, "standard_errors": {}, "definitions": {"valence_offset_eV": "The film's valence edge less the substrate's.", "conduction_offset_eV": "The film's conduction edge less the substrate's.", "work_of_separation_J_per_m2": "The energy to part the interface into two relaxed slabs, with the film still strained.", "shortest_distance_across_A": "The shortest distance between an atom of the substrate and one of the film.", "interface_dipole_eV": "How far joining raises the film's levels against the substrate's, from where a common vacuum level puts them."}, "search": ["the learned potential PET-MAD, with D3's dispersion, relaxed 32 placings, and has a work of separation of 0.69 J/m² for this one", "HfS₂ ends, before relaxing and in one cell of its face, in S, Hf at 1.4 Å, S at 2.9 Å", "YCuO₂ ends, before relaxing and in one cell of its face, in Y₂Cu₂O₄, Y₂Cu₂O₄ at 1.8 Å"], "other_endings": [], "bonding": "shortest distance across 2.55 Å (Cu–S, the film's atom first); contacts within 1.17 times their covalent radii and 0.7 Å of both atoms' shortest: Cu–S 2.9 per nm² at 2.55–2.57 Å, Y–S 5.8 per nm² at 3.11–3.15 Å", "structure": {"cell_A": [[0.0, 6.287, 0.0], [-10.889, 0.0, 0.0], [0.0, 0.0, 53.76]], "symbols": "S Hf S S Hf S S Hf S S Hf S S Hf S S Hf S S Hf S S Hf S S Hf S S Hf S S Hf S S Hf S S Hf S S Hf S S Hf S S Hf S S Hf S S Hf S S Hf S S Hf S S Hf S S Hf S S Hf S S Hf S Y Y Cu Cu O O O O Y Y Cu Cu O O O O Y Y Cu Cu O O O O Y Y Cu Cu O O O O Y Y Cu Cu O O O O Y Y Cu Cu O O O O Y Y Cu Cu O O O O Y Y Cu Cu O O O O Y Y Cu Cu O O O O Y Y Cu Cu O O O O Y Y Cu Cu O O O O", "substrate_atoms": 72, "positions_from_the_learned_potential_A": [[-5.45, 1.04, 6.54], [-7.27, 6.27, 7.98], [-7.26, 2.09, 9.41], [-5.44, 1.05, 12.43], [-7.26, -0.0, 13.86], [-7.26, 2.1, 15.3], [-5.44, 1.05, 18.31], [-7.26, -0.0, 19.75], [-7.26, 2.1, 21.18], [-5.42, 1.03, 24.17], [-7.24, 0.01, 25.59], [-7.24, 2.11, 26.99], [-7.26, 4.18, 6.54], [-9.08, 3.13, 7.98], [-9.08, 5.23, 9.41], [-7.26, 4.19, 12.43], [-9.07, 3.14, 13.86], [-9.07, 5.24, 15.3], [-7.26, 4.19, 18.31], [-9.07, 3.14, 19.75], [-9.07, 5.24, 21.18], [-7.24, 4.22, 24.13], [-9.04, 3.15, 25.54], [-9.04, 5.22, 27.06], [-1.82, 1.04, 6.54], [-3.64, 6.27, 7.98], [-3.63, 2.09, 9.41], [-1.81, 1.05, 12.43], [-3.63, 6.29, 13.86], [-3.63, 2.1, 15.3], [-1.81, 1.05, 18.31], [-3.63, 6.29, 19.75], [-3.63, 2.1, 21.18], [-1.8, 1.06, 24.19], [-3.6, 0.01, 25.62], [-3.61, 2.14, 27.05], [-3.63, 4.18, 6.54], [-5.45, 3.13, 7.98], [-5.45, 5.23, 9.41], [-3.63, 4.19, 12.43], [-5.44, 3.14, 13.86], [-5.44, 5.24, 15.3], [-3.63, 4.19, 18.31], [-5.44, 3.14, 19.75], [-5.44, 5.24, 21.18], [-3.62, 4.23, 24.15], [-5.45, 3.15, 25.54], [-5.45, 5.22, 27.06], [-9.08, 1.04, 6.54], [-0.01, 6.27, 7.98], [-0.0, 2.09, 9.41], [-9.07, 1.05, 12.43], [0.0, 0.0, 13.86], [-0.0, 2.1, 15.3], [-9.07, 1.05, 18.31], [0.0, 0.0, 19.75], [-0.0, 2.1, 21.18], [-9.07, 1.03, 24.17], [-10.88, 0.01, 25.62], [-10.88, 2.14, 27.05], [-0.0, 4.18, 6.54], [-1.82, 3.13, 7.98], [-1.82, 5.23, 9.41], [-0.0, 4.19, 12.43], [-1.81, 3.14, 13.86], [-1.81, 5.24, 15.3], [-0.0, 4.19, 18.31], [-1.81, 3.14, 19.75], [-1.81, 5.24, 21.18], [-10.87, 4.23, 24.15], [-1.8, 3.19, 25.55], [-1.8, 5.25, 27.03], [-9.95, 3.64, 47.07], [-4.51, 3.64, 47.07], [-7.22, 1.75, 47.14], [-1.78, 5.55, 47.14], [-9.0, 1.72, 47.22], [-0.01, 5.58, 47.21], [-3.56, 5.57, 47.21], [-5.45, 1.7, 47.21], [-9.94, 0.5, 45.61], [-4.5, 0.5, 45.6], [-7.22, 4.64, 45.42], [-1.78, 2.64, 45.41], [-8.99, 4.68, 45.46], [-0.01, 2.6, 45.46], [-3.55, 2.6, 45.46], [-5.46, 4.68, 45.45], [-9.94, 3.64, 43.67], [-4.5, 3.65, 43.66], [-7.22, 1.55, 43.72], [-1.77, 5.74, 43.72], [-9.01, 1.55, 43.73], [-10.88, 5.74, 43.73], [-3.56, 5.74, 43.73], [-5.44, 1.55, 43.73], [-9.94, 0.5, 41.94], [-4.5, 0.5, 41.94], [-7.22, 4.7, 41.94], [-1.78, 2.59, 41.93], [-9.0, 4.69, 41.94], [-10.89, 2.6, 41.94], [-3.55, 2.58, 41.94], [-5.44, 4.71, 41.94], [-9.94, 3.64, 40.16], [-4.5, 3.65, 40.16], [-7.22, 1.55, 40.16], [-1.78, 5.74, 40.16], [-9.0, 1.54, 40.16], [-10.89, 5.74, 40.16], [-3.55, 5.72, 40.16], [-5.44, 1.57, 40.16], [-9.94, 0.5, 38.39], [-4.5, 0.5, 38.38], [-7.22, 4.7, 38.38], [-1.78, 2.59, 38.38], [-9.0, 4.69, 38.39], [-10.89, 2.6, 38.39], [-3.55, 2.58, 38.38], [-5.44, 4.71, 38.39], [-9.94, 3.64, 36.61], [-4.5, 3.65, 36.61], [-7.22, 1.55, 36.61], [-1.78, 5.74, 36.61], [-9.0, 1.54, 36.61], [-10.89, 5.74, 36.61], [-3.55, 5.72, 36.61], [-5.44, 1.57, 36.61], [-9.94, 0.5, 34.83], [-4.5, 0.5, 34.83], [-7.22, 4.7, 34.83], [-1.78, 2.59, 34.83], [-9.0, 4.69, 34.83], [-10.89, 2.6, 34.83], [-3.55, 2.58, 34.83], [-5.44, 4.71, 34.83], [-9.94, 3.64, 33.07], [-4.49, 3.65, 33.07], [-7.22, 1.56, 33.06], [-1.78, 5.74, 33.06], [-9.0, 1.55, 33.08], [-10.89, 5.73, 33.08], [-3.56, 5.73, 33.08], [-5.44, 1.56, 33.08], [-9.95, 0.5, 31.19], [-4.51, 0.5, 31.19], [-7.23, 4.65, 31.36], [-1.79, 2.64, 31.36], [-8.99, 4.67, 31.29], [-0.02, 2.62, 31.3], [-3.55, 2.62, 31.29], [-5.47, 4.67, 31.31], [-9.96, 3.64, 29.61], [-4.53, 3.64, 29.62], [-7.24, 1.7, 29.69], [-1.79, 5.6, 29.71], [-9.0, 1.71, 29.65], [-0.03, 5.58, 29.67], [-3.56, 5.57, 29.66], [-5.47, 1.7, 29.66]], "relaxed_positions_A": [[-5.45, 1.04, 6.54], [-7.27, 6.27, 7.98], [-7.26, 2.09, 9.41], [-5.44, 1.05, 12.43], [-7.26, 0.0, 13.86], [-7.26, 2.1, 15.3], [-5.44, 1.05, 18.31], [-7.26, 0.0, 19.75], [-7.26, 2.1, 21.18], [-5.4, 1.03, 24.18], [-7.24, 0.03, 25.6], [-7.24, 2.11, 27.03], [-7.26, 4.18, 6.54], [-9.08, 3.13, 7.98], [-9.08, 5.23, 9.41], [-7.26, 4.19, 12.43], [-9.07, 3.14, 13.86], [-9.07, 5.24, 15.3], [-7.26, 4.19, 18.31], [-9.07, 3.14, 19.75], [-9.07, 5.24, 21.18], [-7.24, 4.22, 24.14], [-9.03, 3.15, 25.57], [-9.04, 5.23, 27.08], [-1.82, 1.04, 6.54], [-3.64, 6.27, 7.98], [-3.63, 2.09, 9.41], [-1.81, 1.05, 12.43], [-3.63, 6.29, 13.86], [-3.63, 2.1, 15.3], [-1.81, 1.05, 18.31], [-3.63, 6.29, 19.75], [-3.63, 2.1, 21.18], [-1.8, 1.08, 24.21], [-3.59, 0.01, 25.64], [-3.61, 2.14, 27.07], [-3.63, 4.18, 6.54], [-5.45, 3.13, 7.98], [-5.45, 5.23, 9.41], [-3.63, 4.19, 12.43], [-5.44, 3.14, 13.86], [-5.44, 5.24, 15.3], [-3.63, 4.19, 18.31], [-5.44, 3.14, 19.75], [-5.44, 5.24, 21.18], [-3.63, 4.22, 24.17], [-5.45, 3.15, 25.57], [-5.45, 5.23, 27.08], [-9.08, 1.04, 6.54], [-0.01, 6.27, 7.98], [-0.0, 2.09, 9.41], [-9.07, 1.05, 12.43], [0.0, 0.0, 13.86], [0.0, 2.1, 15.3], [-9.07, 1.05, 18.31], [0.0, 0.0, 19.75], [0.0, 2.1, 21.18], [-9.08, 1.03, 24.18], [-10.89, 0.01, 25.64], [-10.88, 2.14, 27.07], [-0.0, 4.18, 6.54], [-1.82, 3.13, 7.98], [-1.82, 5.23, 9.41], [0.0, 4.19, 12.43], [-1.81, 3.14, 13.86], [-1.81, 5.24, 15.3], [0.0, 4.19, 18.31], [-1.81, 3.14, 19.75], [-1.81, 5.24, 21.18], [-10.86, 4.22, 24.17], [-1.8, 3.21, 25.59], [-1.8, 5.26, 27.07], [-9.96, 3.64, 47.09], [-4.51, 3.64, 47.08], [-7.23, 1.75, 47.15], [-1.79, 5.54, 47.16], [-9.0, 1.71, 47.23], [-0.01, 5.57, 47.23], [-3.56, 5.57, 47.22], [-5.45, 1.7, 47.23], [-9.95, 0.5, 45.62], [-4.5, 0.5, 45.61], [-7.23, 4.64, 45.43], [-1.79, 2.64, 45.42], [-9.0, 4.68, 45.48], [-0.02, 2.6, 45.47], [-3.55, 2.6, 45.47], [-5.46, 4.68, 45.47], [-9.95, 3.64, 43.68], [-4.5, 3.64, 43.67], [-7.23, 1.55, 43.74], [-1.78, 5.74, 43.73], [-9.01, 1.54, 43.74], [-10.89, 5.73, 43.74], [-3.57, 5.73, 43.74], [-5.44, 1.55, 43.74], [-9.95, 0.49, 41.95], [-4.5, 0.5, 41.95], [-7.23, 4.69, 41.95], [-1.78, 2.59, 41.95], [-9.01, 4.68, 41.95], [-10.89, 2.59, 41.95], [-3.56, 2.58, 41.95], [-5.45, 4.71, 41.95], [-9.95, 3.64, 40.17], [-4.5, 3.64, 40.17], [-7.23, 1.55, 40.17], [-1.78, 5.73, 40.17], [-9.01, 1.54, 40.18], [-10.89, 5.74, 40.18], [-3.56, 5.72, 40.17], [-5.45, 1.56, 40.17], [-9.95, 0.49, 38.4], [-4.5, 0.5, 38.4], [-7.23, 4.69, 38.4], [-1.78, 2.59, 38.39], [-9.01, 4.68, 38.4], [-10.89, 2.59, 38.4], [-3.56, 2.58, 38.4], [-5.45, 4.71, 38.4], [-9.95, 3.64, 36.62], [-4.5, 3.64, 36.62], [-7.23, 1.55, 36.62], [-1.78, 5.73, 36.62], [-9.01, 1.54, 36.62], [-10.89, 5.74, 36.62], [-3.56, 5.72, 36.62], [-5.45, 1.56, 36.62], [-9.95, 0.49, 34.85], [-4.5, 0.5, 34.84], [-7.23, 4.69, 34.84], [-1.78, 2.59, 34.84], [-9.01, 4.68, 34.85], [-10.89, 2.59, 34.85], [-3.56, 2.58, 34.84], [-5.45, 4.71, 34.84], [-9.95, 3.64, 33.09], [-4.5, 3.64, 33.1], [-7.23, 1.56, 33.06], [-1.78, 5.72, 33.05], [-9.01, 1.55, 33.07], [-10.89, 5.72, 33.07], [-3.56, 5.73, 33.07], [-5.45, 1.56, 33.07], [-9.95, 0.49, 31.21], [-4.51, 0.5, 31.22], [-7.23, 4.63, 31.33], [-1.79, 2.66, 31.33], [-8.99, 4.67, 31.3], [-0.03, 2.61, 31.3], [-3.55, 2.62, 31.3], [-5.47, 4.67, 31.31], [-9.95, 3.63, 29.64], [-4.53, 3.64, 29.64], [-7.24, 1.71, 29.57], [-1.79, 5.55, 29.6], [-9.0, 1.69, 29.66], [-0.03, 5.57, 29.67], [-3.55, 5.58, 29.66], [-5.47, 1.69, 29.66]], "largest_force_eV_per_A": 0.027}, "notes_on_the_results": {"warnings": ["The slab of YCuO₂ carries a field, by which its levels are put 0.20 eV higher at the interface than in its middle. The values are less sure for that."]}, "run_times": ["structure search with the learned potential PET-MAD and D3 (160 atoms): 247 s on 16 vCPUs (AMD EPYC).", "r²SCAN+rVV10 potentials and edges of a bulk crystal in our DFT code, 2 runs (3 to 8 atoms): 5 to 6 s each on 16 vCPUs (AMD EPYC).", "HSE06 band edges of a bulk crystal in our DFT code, 2 runs (3 to 8 atoms): 8 to 12 s each on 16 vCPUs (AMD EPYC).", "r²SCAN+rVV10 relaxation of a slab in our DFT code, 3 runs (72 to 160 atoms): 32 to 760 s each on 16 vCPUs (AMD EPYC).", "r²SCAN+rVV10 single point of a slab in our DFT code, 3 runs (72 to 160 atoms): 24 to 285 s each on 16 vCPUs (AMD EPYC, Intel Xeon)."]}